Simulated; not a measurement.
{"material": "Fm-3m HoAs(100) on I4/mmm Tb₂O₂Te(103)", "family": "metals on semiconductors and insulators", "design": {"substrate": "Tb2O2Te", "film": "HoAs", "fit": 1}, "method": "One abrupt interface between two stoichiometric slabs in vacuum, at 0 K, with the film strained to the substrate. Indices are on the axes of each space group's standard setting. Each crystal was relaxed beforehand in r²SCAN+rVV10 in VASP. The learned potential PET-MAD ranked its faces and endings, and with D3 chose the arrangement, and but for magnetic metals and some other magnets set the film's thinning and inner displacements and each slab's far face, which DFT holds as they are. r²SCAN+rVV10 in our DFT code (PAW, 480 eV, dipole correction) relaxed up to 6 Å on each side of the interface, and the same atoms of each slab alone, for up to three pairs of endings. The values are those of the pair with the highest work of separation less the cost of its two cuts, which is the potential's less what the bare slabs gain in DFT. Band edges are those of the unstrained bulk crystals in HSE06, plus any spin–orbit shift from r²SCAN in VASP, lined up by the atoms' potentials in each slab's middle, and followed to the interface along any field there.", "check_against_measurements": {"summary": "The barriers were compared with published measurements on 249 pairs, whatever face was measured and with a pair's two barriers related by its measured gap, and were 0.45 eV off for electrons and 0.53 for holes (root mean square), with the largest misses on wide gaps. Their differences between two substrates under one metal beat predicting none, though for electrons only narrowly without the gaps of over 5 eV, but those between two metals on one substrate didn't: they were 0.44 eV off against 0.38, though 70% of those measured at 0.2 eV or more had the right sign. The works were compared with those of 62 pairs, mostly from liquid drops on ceramics or glass and then raised by 28% (the median by which the solid metals' calculated surface energies exceed their liquids' measured surface tensions), and were 0.76 J/m² too high on average, most of all on nitrides, SiC and diamond, and their differences were worse than predicting none (1.04 against 0.54 J/m²). The dipole is unchecked. Where two metals' barriers were calculated to differ by 0.65 eV or more, the measured difference was typically a third of that, so a ranking of metals is the calculation's, and may not hold in real contacts. The 25 electron barriers that were calculated at 0.6 eV or less, with 1.5 eV or more for holes, were 0.5 eV too low on average. About a fifth of the library was added after this comparison: most of its magnets, ordered alloys and semimetals, every crystal of over 24 atoms, and those with Pr, Nd or a noble gas. Eleven electron barriers with those metals, seven of them Cr's, were then 0.77 eV off, or 0.43 without Cr on BN, which was 2.2 eV too low. Three more were stopped unfinished.", "properties": {"electron barrier": {"bar": "missed, with an error in a change of substrate of 0.63 eV, against a bar of 0.40 and 1.31 for predicting no change", "least_change_taken_as_resolved": "0.65 eV"}, "hole barrier": {"bar": "missed, with an error in a change of substrate of 0.80 eV, against a bar of 0.40 and 1.71 for predicting no change", "least_change_taken_as_resolved": "0.8 eV"}}, "failed": {"a barrier's change between two metals on one substrate": "an error of 0.44 eV, against a bar of 0.40 and 0.38 for predicting no change", "work of separation": "an error in a change of 1.04 J/m², against a bar of 0.45 and 0.54 for predicting no change"}}, "known_limit": "Against measurements of liquid metals on crystals with a gap, this method's works of separation did worse than predicting no change. They are those of ideal, clean faces, and can be many times the measured ones, above all on diamond, SiC and nitrides. Where our DFT code holds a lanthanide's 4f shell in the core, it uses pslibrary's PAW files with an added f projector. That projector was set by agreement with VASP, so a repeat in VASP isn't wholly independent.", "warnings": ["The 4f electrons of Tb and Ho are held in the core, as for a trivalent atom, by pslibrary's PAW files with an added f projector that was set by agreement with VASP.", "Nothing tests how far the two crystals would react in time, or whether this interface could be grown. Other faces, endings or oxygen contents can give very different values."], "caution": "Some of these results are doubtful; see the notes after them.", "substrate": {"formula": "Tb2O2Te", "space_group": "I4/mmm", "lattice_lengths_A": [3.917, 3.917, 12.436], "face": "(103)", "cells_in_the_ending": 1, "outer_planes_before_relaxing": "O, Tb₂Te at 0.7 Å, O at 1.4 Å, O at 2.8 Å", "on_the_relaxed_bare_face": "each element's outermost atom lies at a depth of 0.0 Å for O, 0.7 Å for Te and 0.7 Å for Tb", "hse06_gap_eV": 1.76, "r2scan_rvv10_gap_without_spin_orbit_coupling_eV": 1.54, "spin_orbit_coupling_included": true, "bare_ionisation_energy_eV": 4.53, "bare_electron_affinity_eV": 2.77}, "film": {"formula": "HoAs", "space_group": "Fm-3m", "lattice_lengths_A": [5.763, 5.763, 5.763], "face": "(100)", "cells_in_the_ending": 1, "outer_planes_before_relaxing": "HoAs, HoAs at 2.9 Å", "on_the_relaxed_bare_face": "each element's outermost atom lies at a depth of 0.0 Å for As and 0.2 Å for Ho", "note": "The lattice lengths are the unstrained crystal's, and the bare levels the strained film's.", "bare_work_function_eV": 3.92}, "fit": "4 cells of HoAs(100) on 2 of Tb₂O₂Te(103), with [011] along [010], in 67.0 Å² and 112 atoms; the film is strained by +5.0% and −3.9% in the plane and +0.2% along its normal", "values": {"electron_barrier_eV": 0.84, "hole_barrier_eV": 0.93, "work_of_separation_J_per_m2": 1.51, "shortest_distance_across_A": 2.22, "interface_dipole_eV": 0.31}, "standard_errors": {}, "definitions": {"electron_barrier_eV": "The substrate's conduction edge less the Fermi level.", "hole_barrier_eV": "The Fermi level less the substrate's valence edge.", "work_of_separation_J_per_m2": "The energy to part the interface into two relaxed slabs, with the film still strained.", "shortest_distance_across_A": "The shortest distance between an atom of the substrate and one of the film.", "interface_dipole_eV": "How far joining raises the film's levels against the substrate's, from where a common vacuum level puts them."}, "search": ["the learned potential PET-MAD, with D3's dispersion, relaxed 32 placings, and has a work of separation of 1.44 J/m² for this one", "Tb₂O₂Te ends, before relaxing and in one cell of its face, in O, Tb₂Te at 0.7 Å, O at 1.4 Å, O at 2.8 Å", "HoAs ends, before relaxing and in one cell of its face, in HoAs, HoAs at 2.9 Å", "the potential has no spin, and was given Y in place of Tb and Y in place of Ho"], "other_endings": [], "bonding": "shortest distance across 2.22 Å (Ho–O, the film's atom first); contacts within 1.17 times their covalent radii and 0.7 Å of both atoms' shortest: Ho–O 3.0 per nm² at 2.22 Å, As–Tb 6.0 per nm² at 3.10–3.11 Å, Ho–Te 3.0 per nm² at 3.10 Å", "structure": {"cell_A": [[3.917, 0.0, 0.0], [0.0, 17.11, 0.0], [0.0, 0.0, 46.08]], "symbols": "O Tb Te Tb O O Tb Te Tb O O Tb Te Tb O O Tb Te Tb O O Tb Te Tb O O Tb Te Tb O O Tb Te Tb O O Tb Te Tb O O Tb Te Tb O O Tb Te Tb O O Tb Te Tb O O Tb Te Tb O O Tb Te Tb O O Tb Te Tb O O Tb Te Tb O O Tb Te Tb O Ho As Ho As Ho As Ho As Ho As Ho As Ho As Ho As Ho As Ho As Ho As Ho As Ho As Ho As Ho As Ho As", "substrate_atoms": 80, "positions_from_the_learned_potential_A": [[1.96, 6.6, 6.9], [1.96, 4.49, 7.67], [3.91, 1.76, 7.55], [3.91, 7.38, 7.61], [3.92, 5.3, 8.32], [1.96, 4.02, 9.78], [1.96, 1.84, 10.34], [1.96, 7.6, 10.38], [3.92, 4.77, 10.52], [3.92, 2.64, 11.13], [1.96, 1.29, 12.52], [3.92, 7.7, 13.19], [1.96, 4.9, 13.23], [0.0, 2.09, 13.27], [1.96, 8.5, 13.94], [0.0, 7.16, 15.37], [3.92, 5.01, 16.04], [1.96, 2.21, 16.08], [1.96, 7.95, 16.12], [1.96, 5.81, 16.79], [0.0, 4.47, 18.21], [3.92, 2.32, 18.89], [0.0, 8.07, 18.93], [1.96, 5.26, 18.97], [1.96, 3.12, 19.64], [0.0, 1.78, 21.06], [1.96, 8.19, 21.73], [-0.0, 5.38, 21.77], [1.96, 2.57, 21.81], [1.96, 0.43, 22.49], [1.91, 7.63, 23.89], [1.83, 5.49, 24.56], [3.89, 2.69, 24.64], [3.88, 8.42, 24.62], [3.8, 6.28, 25.29], [1.71, 4.95, 26.77], [1.52, 2.82, 27.5], [3.48, 0.14, 27.39], [3.68, 5.78, 27.45], [3.48, 3.66, 28.27], [0.0, 15.15, 6.9], [3.92, 13.04, 7.67], [1.95, 10.31, 7.55], [1.96, 15.93, 7.61], [1.96, 13.85, 8.32], [3.92, 12.57, 9.78], [3.92, 10.4, 10.34], [0.0, 16.16, 10.38], [1.96, 13.33, 10.52], [1.96, 11.2, 11.13], [0.0, 9.85, 12.52], [1.96, 16.26, 13.19], [0.0, 13.45, 13.23], [1.96, 10.64, 13.27], [-0.0, 17.06, 13.94], [1.96, 15.71, 15.37], [1.96, 13.57, 16.04], [0.0, 10.76, 16.08], [0.0, 16.51, 16.12], [-0.0, 14.37, 16.79], [1.96, 13.02, 18.21], [1.96, 10.88, 18.89], [1.96, 16.63, 18.93], [0.0, 13.82, 18.97], [-0.0, 11.68, 19.64], [1.96, 10.33, 21.06], [3.92, 16.74, 21.73], [1.96, 13.94, 21.77], [0.0, 11.13, 21.81], [-0.0, 8.99, 22.49], [0.05, 16.18, 23.89], [0.13, 14.04, 24.56], [1.98, 11.25, 24.65], [1.99, 16.98, 24.62], [2.08, 14.84, 25.29], [0.25, 13.5, 26.77], [0.43, 11.37, 27.5], [2.39, 8.69, 27.39], [2.2, 14.33, 27.45], [2.39, 12.22, 28.27], [0.98, 1.84, 39.03], [2.94, 3.98, 39.18], [2.94, 3.98, 36.24], [0.98, 1.84, 36.21], [1.04, 1.84, 33.33], [2.98, 3.99, 33.36], [3.13, 3.91, 30.48], [1.16, 1.84, 30.47], [0.98, 14.67, 39.03], [2.94, 16.81, 39.18], [2.94, 16.81, 36.24], [0.98, 14.67, 36.21], [0.98, 14.67, 33.29], [2.97, 16.8, 33.32], [3.04, 16.85, 30.44], [0.96, 14.68, 30.3], [0.98, 10.39, 39.03], [2.94, 12.53, 39.18], [2.94, 12.53, 36.24], [0.98, 10.39, 36.21], [0.93, 10.4, 33.33], [2.9, 12.54, 33.36], [2.75, 12.46, 30.48], [0.8, 10.4, 30.46], [0.98, 6.12, 39.03], [2.94, 8.25, 39.18], [2.94, 8.25, 36.24], [0.98, 6.12, 36.21], [0.99, 6.11, 33.29], [2.91, 8.25, 33.32], [2.84, 8.29, 30.44], [1.0, 6.12, 30.29]], "relaxed_positions_A": [[1.96, 6.6, 6.9], [1.96, 4.49, 7.67], [3.91, 1.76, 7.55], [3.91, 7.38, 7.61], [3.92, 5.3, 8.32], [1.96, 4.02, 9.78], [1.96, 1.84, 10.34], [1.96, 7.6, 10.38], [3.92, 4.77, 10.52], [3.92, 2.64, 11.13], [1.96, 1.29, 12.52], [3.92, 7.7, 13.19], [1.96, 4.9, 13.23], [0.0, 2.09, 13.27], [1.96, 8.5, 13.94], [0.0, 7.16, 15.37], [3.92, 5.01, 16.04], [1.96, 2.21, 16.08], [1.96, 7.95, 16.12], [1.96, 5.81, 16.79], [0.0, 4.47, 18.21], [3.92, 2.32, 18.89], [0.0, 8.07, 18.93], [1.96, 5.26, 18.97], [1.96, 3.12, 19.64], [0.0, 1.78, 21.06], [1.96, 8.19, 21.73], [0.0, 5.38, 21.77], [1.96, 2.57, 21.81], [1.96, 0.43, 22.49], [1.92, 7.62, 23.91], [1.84, 5.47, 24.58], [3.94, 2.69, 24.64], [3.88, 8.43, 24.65], [3.81, 6.28, 25.32], [1.71, 4.93, 26.8], [1.52, 2.8, 27.56], [3.51, 0.12, 27.43], [3.68, 5.78, 27.5], [3.48, 3.67, 28.33], [0.0, 15.15, 6.9], [3.92, 13.04, 7.67], [1.95, 10.31, 7.55], [1.96, 15.93, 7.61], [1.96, 13.85, 8.32], [3.92, 12.57, 9.78], [3.92, 10.4, 10.34], [0.0, 16.16, 10.38], [1.96, 13.33, 10.52], [1.96, 11.2, 11.13], [0.0, 9.85, 12.52], [1.96, 16.26, 13.19], [0.0, 13.45, 13.23], [1.96, 10.64, 13.27], [0.0, 17.06, 13.94], [1.96, 15.71, 15.37], [1.96, 13.57, 16.04], [0.0, 10.76, 16.08], [0.0, 16.51, 16.12], [0.0, 14.37, 16.79], [1.96, 13.02, 18.21], [1.96, 10.88, 18.89], [1.96, 16.63, 18.93], [0.0, 13.82, 18.97], [0.0, 11.68, 19.64], [1.96, 10.33, 21.06], [3.92, 16.74, 21.73], [1.96, 13.94, 21.77], [0.0, 11.13, 21.81], [0.0, 8.99, 22.49], [0.04, 16.18, 23.91], [0.12, 14.03, 24.58], [1.93, 11.24, 24.64], [1.99, 16.99, 24.65], [2.07, 14.84, 25.32], [0.25, 13.49, 26.8], [0.44, 11.35, 27.56], [2.37, 8.67, 27.43], [2.19, 14.33, 27.5], [2.4, 12.22, 28.33], [0.98, 1.84, 39.02], [2.94, 3.98, 39.16], [2.94, 3.98, 36.23], [0.98, 1.84, 36.19], [1.03, 1.84, 33.34], [2.98, 3.99, 33.38], [3.14, 3.91, 30.51], [1.17, 1.84, 30.49], [0.98, 14.67, 39.02], [2.94, 16.81, 39.16], [2.94, 16.81, 36.23], [0.98, 14.67, 36.19], [0.97, 14.67, 33.31], [2.96, 16.8, 33.34], [3.04, 16.84, 30.47], [0.95, 14.67, 30.33], [0.98, 10.4, 39.02], [2.94, 12.53, 39.16], [2.94, 12.53, 36.23], [0.98, 10.39, 36.19], [0.93, 10.4, 33.34], [2.9, 12.54, 33.38], [2.73, 12.46, 30.51], [0.79, 10.39, 30.49], [0.98, 6.12, 39.02], [2.94, 8.26, 39.16], [2.94, 8.26, 36.23], [0.98, 6.12, 36.19], [0.99, 6.11, 33.31], [2.91, 8.25, 33.34], [2.84, 8.29, 30.47], [1.01, 6.12, 30.33]], "largest_force_eV_per_A": 0.062}, "notes_on_the_results": {"warnings": ["HoAs has few states at its Fermi level, which its faces, strain or doping can therefore move, and it's calculated without spin–orbit coupling."]}, "run_times": ["structure search with the learned potential PET-MAD and D3 (112 atoms): 102 s on 16 vCPUs (Intel Xeon).", "r²SCAN+rVV10 potentials and edges of a bulk crystal in our DFT code (5 atoms): 7 s on 16 vCPUs (AMD EPYC).", "HSE06 band edges of a bulk crystal in our DFT code (5 atoms): 41 s on 16 vCPUs (AMD EPYC).", "r²SCAN+rVV10 relaxation of a slab in our DFT code, 3 runs (32 to 112 atoms): 45 to 285 s each on 16 vCPUs (AMD EPYC).", "r²SCAN+rVV10 single point of a slab in our DFT code (112 atoms): 498 s on 60 vCPUs (Intel Xeon).", "r²SCAN+rVV10 single point of a slab in our DFT code, 2 runs (32 to 80 atoms): 65 to 618 s each on 16 vCPUs (AMD EPYC)."]}